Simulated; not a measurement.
{"reaction": "CH3C(O)OH + cyclo[NHSiH2NHSiH2] → CH3C(O)OSiH2NHSiH2NH2", "site": "cyclo[NHSiH2NHSiH2] stands for a silazane ring of two Si. The surface is silicon nitride.", "what": "Exchange, which opens the ring. It breaks H–O and Si–N, and makes H–N and Si–O.", "about": "In area-selective deposition, unwanted growth often starts at a few sites or flaws of the surface that should stay bare. This is one first reaction at such a site, of a precursor, a fragment of one, an inhibitor, a co-reactant or a by-product. The second reactant is a small molecule that stands for one site of a surface, and its other groups only cap the bonds that would go on into the solid. It's free in the gas, so it lacks the solid's stiffness, crowding and neighbouring sites, and a cap that bends round and binds can set a value or a trend. Each molecule is taken as a monomer, though some dimerise, as many of Al's do. The entropies and rates are those of two free molecules, so they don't give a chance of sticking to a surface. The reaction was listed by rule, so the same pair may react faster in another way, and its molecules may never have been made. A complex may be held by a cap, and needn't be the lowest. Formulas show which atoms were joined at the start, and no multiple bonds.", "method": {"program": "PySCF 2.15.1, in Gaussian basis sets with density fitting. Elements beyond Kr have scalar-relativistic core potentials, and lighter ones no relativity.", "search": "The learned potential OrbMol-v2 searched each molecule's shapes, conformers and spins. It sought the path from random guesses with the bonds half made, and by drawing the free molecules together, and followed each saddle down on both sides. Isomers of one complex are taken to interconvert freely.", "structures": "The lowest few forms of each molecule and the lowest path's saddles were relaxed in ωB97X-D3(BJ), in def2-TZVP with def2-SVP on C and H. So were that path's intermediates, and the reactants' complex and the deepest one where the potential binds them by over 34 kJ/mol, in one whole spin. That functional also gave the harmonic vibrations (by finite differences), the dipoles, the Mayer bond orders and the Hirshfeld charges, whose free atoms are spherical, spin-restricted Hartree–Fock ones.", "energies": "Single points on those structures in def2-TZVPD, with no counterpoise correction. ωB97M-V is the main method, and each molecule has the spin that is lowest in it. Open shells are unrestricted, and so is a singlet saddle, pair's complex or molecule with a partly filled d shell, where ωB97X-D3(BJ) finds that lower. Those states were tested for stability only in that functional, from which the others start. The d⁰ molecules of Cr, Ru and Os were tested too, unless a doubt says otherwise, but are taken as open shells only where all four functionals prefer that by 8 kJ/mol or more, since exact exchange favours it. Other singlet molecules are restricted and untested. r²SCAN has no exact exchange, and usually puts barriers too low. Spin–orbit coupling is left out, but for the levels of free O, OH and halogen atoms, which are from separate first-order PBE0 runs in our DFT code.", "CCSD(T)": "On restricted Hartree–Fock orbitals with a frozen core, in def2-TZVPP, plus MP2's change on going to def2-QZVPP. It isn't extrapolated to a complete basis. Transition metals' outer s and p shells, and the d shells of Ga to Br and In to I, are correlated in these valence bases with no counterpoise correction, which overbinds their saddles and complexes (by up to 26 kJ/mol, or 39%, in a few tests in MP2).", "thermal_terms": "Ideal gases at 1 bar, of rigid rotors with unscaled harmonic vibrations, each in one conformer. The entropy of modes under about 100 cm⁻¹ is damped by Grimme's formula. All the methods share these terms.", "rates": "Transition-state theory from the free reactants over each saddle, with Eckart's tunnelling. That is in series with their meeting, as hard spheres 5 Å across, and with the products' parting, by detailed balance with such a meeting (or for a single product, with its falling apart at kT/h). They're forward rates, in the limit of high pressure, with any complex in a steady state. An error of 10 kJ/mol changes one eightfold at 300 °C. The shared entropies' error can be tenfold too, and isn't in the spread."}, "known_errors": ["Against measurements on small molecules, ωB97M-V missed three of our five marks. Its reaction enthalpies are off by 7 kJ/mol on average (8%) in 27 cases with no transition metal, which passed, and by 20 (24%) in 14 with one, which missed. Its 16 rates of abstraction are off threefold on average, which passed. Its 12 other rates are off twentyfold, and their changes between like cases by 106%, which missed. The worst are its only two of transition metals: Ti(NMe2)4 with NH3 is ten million times too slow, for no known reason, and Fe(CO)4 with H2, which changes spin, 20,000 times too fast. Its 20 activation energies are off by 7 kJ/mol (42%), which missed. In that order CCSD(T), which lacks that Ti case, is off by 6%, 16%, elevenfold, eightfold and 21%. Four more cases have no calculated rate. Nearly all the rates are of silanes and germanes, and none is of Mo, W, Ru, Rh or Ir, nor of an exchange between centres, a silylation, an addition to an oxo or a transfer of O.", "In 47 random cases with a rate, most of them small, a separate search from other random starts gave one over ten times higher in 1 (2%), by 300,000 times, and over ten times lower in 2.", "DFT refines only the potential's lowest saddle for a stage, unless that fails. ", "No site's model was checked against a measurement on a surface. So a small difference between two sites may be chance."], "molecules": {"CH3C(O)OH": {"spin": "singlet", "reacting_bonds": ["H–O 0.97 Å, order 0.95"], "dipole_D": 1.77, "symmetry_number": 1}, "cyclo[NHSiH2NHSiH2]": {"spin": "singlet", "reacting_bonds": ["Si–N 1.73 Å, order 1.05"], "charges_e": ["Si +0.42"], "dipole_D": 0.0, "symmetry_number": 4}, "CH3C(O)OSiH2NHSiH2NH2": {"spin": "singlet", "reacting_bonds": ["H–N 1.01 Å, order 0.95", "Si–O 1.71 Å, order 0.93; summed over that group's 2 donor atoms, 1.00"], "charges_e": ["Si +0.44"], "dipole_D": 2.27, "symmetry_number": 1}}, "the_parted_bond_in_the_product": "H–O 2.38 Å, order 0.00", "reaction_enthalpy_at_298_K_kJ_mol": {"ωB97M-V": -141.1, "PW6B95-D3(BJ)": -132.4, "PBE0-D3(BJ)": -134.9, "r²SCAN-D4": -141.8, "CCSD(T)": -141.1, "range": "9.4 kJ/mol, 7% of their mean size", "signs": "agree"}, "of_which_zero_point_kJ_mol": 5.9, "reaction_entropy_at_298_K_J_mol_K": -147.7, "ωB97M-V_reaction_free_energy_at_1_bar_kJ_mol": {"100 °C": -85.4, "200 °C": -69.9, "300 °C": -54.6, "400 °C": -39.4}, "paths": [{"whole_spin": "singlet", "tries": 128, "path": "The lowest found. A lower one may exist.", "stages": [{"saddle_between": "the reactants' complex and the product, by descents on the potential, whose saddle is like this one", "imaginary_mode_cm-1": "872i", "enthalpy_over_the_free_reactants_at_298_K_kJ_mol": {"ωB97M-V": -25.5, "PW6B95-D3(BJ)": -22.9, "PBE0-D3(BJ)": -35.8, "r²SCAN-D4": -40.3, "CCSD(T)": -21.4, "range": "18.9 kJ/mol, 65% of their mean size", "signs": "agree"}, "of_which_zero_point_kJ_mol": -1.7, "entropy_at_298_K_J_mol_K": -175.8, "parting": ["H–O 1.20 Å, order 0.56", "Si–N 1.84 Å, order 0.85"], "forming": ["H–N 1.30 Å, order 0.46", "Si–O 2.09 Å, order 0.43"], "charge_on_the_first_reactants_atoms_e": -0.03, "structure_Å": "C 0.00 0.00 0.00; H 0.93 0.53 -0.22; H -0.06 -0.28 1.06; H -0.02 -0.92 -0.60; C -1.19 0.83 -0.39; O -2.26 0.72 0.26; O -1.07 1.60 -1.41; H -2.08 2.25 -1.44; N -5.44 1.98 -1.53; H -6.28 1.55 -1.87; Si -4.10 1.25 -0.58; H -3.86 -0.01 -1.31; H -4.59 1.15 0.81; N -3.21 2.78 -1.08; H -2.93 3.36 -0.29; Si -4.60 3.36 -2.03; H -4.28 3.49 -3.48; H -5.05 4.69 -1.54"}], "lowest_complexes_found": [{"what": "the reactants' complex", "enthalpy_over_the_free_reactants_at_298_K_kJ_mol": {"ωB97M-V": -34.2, "PW6B95-D3(BJ)": -31.1, "PBE0-D3(BJ)": -36.4, "r²SCAN-D4": -38.0, "range": "6.9 kJ/mol, 20% of their mean size", "signs": "agree"}, "entropy_at_298_K_J_mol_K": -154.8, "parting": ["H–O 1.00 Å, order 0.90", "Si–N 1.77 Å, order 0.97"], "forming": ["H–N 1.81 Å, order 0.13", "Si–O 2.73 Å, order 0.09"], "charge_on_the_first_reactants_atoms_e": -0.01}]}], "rates": {"°C": [100, 200, 300, 400], "log10_rate_constant_cm3_per_molecule_and_s": {"ωB97M-V": [-12.1, -12.7, -13.0, -13.3], "PW6B95-D3(BJ)": [-12.4, -13.0, -13.3, -13.5], "PBE0-D3(BJ)": [-10.7, -11.5, -12.1, -12.5], "r²SCAN-D4": [-10.1, -11.0, -11.7, -12.1], "CCSD(T)": [-12.6, -13.1, -13.4, -13.6], "range": [2.5, 2.1, 1.7, 1.5]}, "ωB97M-V_log10_chance_per_collision": [-2.6, -3.3, -3.7, -4.0], "ωB97M-V_limited_at_300_°C_by": "a saddle", "ωB97M-V_tunnelling_factor_at_the_highest_saddle": [1.0, 1.0, 1.0, 1.0]}, "doubts": ["Some of these results are doubtful; see the notes after them."], "notes_on_the_results": {"doubts": ["cyclo[NHSiH2NHSiH2] has an imaginary mode, of 164i cm⁻¹, which is counted as real. A lower structure may lie near.", "Its highest saddle lies below the free reactants in electronic energy, where transition-state theory overstates the rate. No barrier was sought on the way into the complex before it."]}, "run_times": ["search over shapes, conformers and spins, with the learned potential OrbMol-v2, 3 runs (8 to 18 atoms): 22 to 169 s each on 4 vCPUs (AMD EPYC).", "ωB97X-D3(BJ) relaxations and vibrations, and single points in four functionals, in PySCF (8 atoms): 142 s on 4 vCPUs (AMD EPYC).", "ωB97X-D3(BJ) relaxations and vibrations, and single points in four functionals, in PySCF, 2 runs (10 to 18 atoms): 187 to 2,286 s each on 8 vCPUs (AMD EPYC).", "search for a reaction's path, with the learned potential OrbMol-v2, 2 runs (18 atoms): 366 to 396 s each on 16 vCPUs (AMD EPYC, Intel Xeon).", "ωB97X-D3(BJ) saddle search and vibrations, and single points in four functionals, in PySCF (18 atoms): 1,928 s on 8 vCPUs (Intel Xeon).", "ωB97X-D3(BJ) relaxation of a complex, its vibrations, and single points in four functionals, in PySCF (18 atoms): 1,007 s on 8 vCPUs (AMD EPYC).", "CCSD(T) in a triple-zeta basis, and MP2 in that and a quadruple-zeta one, in PySCF, 2 runs (18 atoms): 2,539 to 2,998 s each on 32 vCPUs (AMD EPYC).", "CCSD(T) in a triple-zeta basis, and MP2 in that and a quadruple-zeta one, in PySCF, 2 runs (8 to 10 atoms): 94 to 264 s each on 8 vCPUs (AMD EPYC)."]}